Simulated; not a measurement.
{"formula": "ScV4Al8", "space_group": "I4/mmm", "property": "Bader charges", "method": {"name": "r²SCAN, with Bader's analysis of the density", "program": "our DFT code", "known_error": "In our tests on over 100 crystals, our DFT code's and VASP's mean charges of an element differed by 0.01 e in the median, and by about 0.3 e at most, in perchlorates, where our DFT code's match a calculation with all the electrons."}, "notes": ["A Bader charge is not an oxidation state: in a salt it's usually smaller, and in an alloy it also counts how the atoms share the space.", "Our own script averages the atoms' charges, and gives any maximum of the density on a bond between two like atoms of a non-metal or metalloid to those atoms.", "Electrons between the atoms, as in an electride, count as an atom's unless the density has a maximum there."], "caution": "The crystal's structure or ground state is in some doubt; see the notes after the results.", "structure": {"cell": {"a": 8.965, "c": 5.329}, "sites": [["Sc", "2a", 0, 0, 0], ["V", "8f", 0.25, 0.25, 0.25], ["Al", "8i", 0.3247, 0, 0], ["Al", "8j", 0.2753, 0.5, 0]], "relaxed_in": "r²SCAN", "starting_structure": "a guess, made by putting other elements into another crystal's structure, and relaxing or resizing it with learned potentials"}, "values": {"mean_charges_e": {"Sc": 1.51, "V": 0.06, "Al": -0.22}, "mean_basin_volumes_Å3": {"Sc": 12.6, "V": 14.6, "Al": 17.9}}, "ground_state": {"method": "r²SCAN", "program": "our DFT code", "energy_above_hull_meV_per_atom": 62, "magnetic_order": "antiferromagnetic"}, "notes_on_the_results": {"notes": ["The remaining notes are on the crystal's structure and ground state.", "Only some starts reach its moments, and DFT often gives such a metal moments that the real one lacks, so this one's may not be real."]}, "run_times": {"this_property": ["Our DFT code, r²SCAN single point with Bader charges (26 atoms, 192 k-points, spin-polarised): 62 s on 16 vCPUs (Intel Xeon)."]}}